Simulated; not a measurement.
{"property": "the binding of an adsorbed atom to a step, and its effect on the step's energy", "crystal": "fcc Rh", "terrace": "(111)", "step": "the B step (close-packed, with a triangular microfacet)", "guest": "N", "series": ["Adsorbed atoms at the B step (close-packed, with a triangular microfacet) on Rh(111), by the guest", "N adsorbed at steps, by the surface and its step"], "method": "Plane-wave PAW DFT in VASP 6.6.1, in r²SCAN+rVV10, PBEsol and RPBE, with the datasets N and Rh (made for PBE), a cutoff of 400 eV and 0.3 eV of first-order Methfessel–Paxton smearing, from which the energies are extrapolated to none. In rVV10, b is 11.95. PBEsol relaxed the atoms, keeping their symmetry, until no force passed 0.020 eV/Å, with rough real-space projectors and 8 k-points in the whole zone. Each method's energy is a single point on that structure, stretched to the method's own bulk lattice, on 18 k-points in PBEsol and as dense a mesh in the others. The runs have no spin. There is no spin–orbit, zero-point or thermal term. No reconstruction was tried, though some real faces and edges have one. The slab is a (332) vicinal face of 81 atoms, about 5 layers thick with its lowest 39 atoms held, whose terraces are 12.3 Å wide. It has one guest in each 8.0 Å along the steps. All sites share that cell and k-mesh, and the single points have a dipole correction.", "definitions": "The guest was relaxed from 4 hollow, bridge and top sites in the terrace's middle, and from 7 at the step: the hollows beside its edge or its foot, which is the lower terrace's first bare row, and the edge's bridges and tops. Of those starts, 1 was stopped after at most 15 steps, while still moving and over 0.5 eV above the lowest at the same place. Starts that ended alike are listed once, and one that slid to a repeat of a terrace's site nearer to a step is left out, though it can lie lower. Up to four sites at each place, within 0.15 eV of its lowest, then had each method's single point. No vibrations were calculated, so some sites may be saddles. Sites under the surface, at kinks or in place of a host's atom weren't tried, and may lie lower. The binding is the lowest energy in the terrace's middle less the lowest at the step, so a positive one means that the guest gathers at steps. The ratio of occupancies is the Boltzmann factor of that alone, for dilute guests in equilibrium. The change in the step's energy is for moving one guest from the terraces to each 8.0 Å of step. Distances are PBEsol's, with the edge and the terrace's plane taken at the unrelaxed sites, and neighbours' coordinates are along the step, across it towards the lower terrace, and up from the terrace. A change in the work function is from the clean slab's, is converged only to about 0.04 eV, and is left out where a run's density hadn't settled enough for that.", "known_errors": "This method missed our check against 30 observations of whether a guest gathers at steps, which asked it to beat always guessing steps. The sign of r²SCAN+rVV10's binding was right in 27 of the 29 that it was run on, and PBEsol's and RPBE's in 28 of 30, exactly as many as by that guess. Every wrong sign was that of a binding within about 0.06 eV of zero, and r²SCAN+rVV10's for Fe in Pt compared unlike magnetic states. The test is weak: only two of the observed guests stay on terraces, several were seen as rows and not as single atoms, and it doesn't test the binding's size. Those counts are for our usual k-mesh. On a denser one, r²SCAN+rVV10's binding of S on Cu(100) goes from just under zero to 0.02 eV, which makes that sign wrong too. The cell's size is the largest numerical error that we found. In PBEsol tests of guests on Cu, Mo and Ru, terraces about 1.5 times as wide moved the binding by 0.01 to 0.12 eV, which is 5 to 40% of those over 0.1 eV. From five to seven layers, that of Cu in Mo ranged from 0.30 to 0.35 eV. From five to eight, that of In in Cu fell from 0.13 to 0.09 eV, though on a denser k-mesh only from 0.11 to 0.10. Denser meshes moved four guests' bindings by at most 0.02 eV (17%), but that of S on a thinner slab of Cu(100) from 0.03 to 0.06 eV. For 40 guests on Cu and Ag that we chose for their sensitivity to the mesh, one 1.4 times as dense each way as our usual one moved the bindings by a median of 0.03 eV and by at most 0.05 eV, and those over 0.1 eV by 4 to 30%. On Al, a mesh 1.7 times as dense each way as our usual one moved them by up to 0.05 eV, which took that of Ag from 0.25 to 0.20 eV (20%). Relaxing in each method moved those of In and O on Cu, which have no spin, by under 0.01 eV (5%). In r²SCAN+rVV10 it lowered that of Mo in Cu, whose moment differs between methods, by 0.03 eV (19%). Randomly moved starts found no lower site in four cases.", "binding_to_the_step_eV": {"r²SCAN+rVV10": -0.09, "PBEsol": -0.06, "RPBE": -0.06}, "agreement": "The methods agree on its sign, and their range is 46% of their mean.", "lowest_at_the_step": {"r²SCAN+rVV10": "site 3, or site 4, within 0.05 eV", "PBEsol": "site 3, or site 4, within 0.05 eV", "RPBE": "site 3, or site 4, within 0.05 eV"}, "check_of_the_k_mesh": "On the relaxations' mesh, which is about 1.5 times as coarse each way, PBEsol's binding changes by +17 meV (27%), and its energies relative to the terrace by up to 38 meV. The values' own mesh usually errs by much less.", "log10_of_the_ratio_of_the_best_step_site's_occupancy_to_the_best_terrace_site's": {"25 °C": {"r²SCAN+rVV10": -1.6, "PBEsol": -1.1, "RPBE": -1.0}, "200 °C": {"r²SCAN+rVV10": -1.0, "PBEsol": -0.7, "RPBE": -0.6}, "400 °C": {"r²SCAN+rVV10": -0.7, "PBEsol": -0.5, "RPBE": -0.4}}, "change_in_the_step's_energy_at_this_coverage_meV_per_ang": {"r²SCAN+rVV10": 12, "PBEsol": 8, "RPBE": 7}, "clean_step_energy_from_thicker_slabs_meV_per_ang": {"r²SCAN+rVV10": 191, "PBEsol": 195, "RPBE": 148}, "sites": [{"site": 1, "place": "on the terrace, in an hcp hollow", "nearest_atoms": "3 Rh of the terrace at 1.89 Å", "above_the_terrace's_plane_ang": 1.02, "energy_relative_to_the_lowest_on_the_terrace_eV": {"r²SCAN+rVV10": 0.0, "PBEsol": 0.0, "RPBE": 0.0}, "neighbours_from_the_guest_ang": ["Rh -1.39 -0.80 -1.01", "Rh 1.39 -0.80 -1.01", "Rh 0.00 1.60 -1.01", "Rh 0.00 0.00 -3.25"]}, {"site": 2, "place": "on the terrace, in an fcc hollow", "nearest_atoms": "3 Rh of the terrace at 1.89 to 1.90 Å", "above_the_terrace's_plane_ang": 1.11, "energy_above_this_place's_lowest_in_the_relaxations_eV": {"PBEsol": 0.19}}, {"site": 3, "place": "at the step, in an fcc hollow", "nearest_atoms": "2 Rh of the edge at 1.89 Å and 1 Rh of the terrace at 1.93 Å", "beyond_the_edge_ang": -0.73, "above_the_edge_ang": 1.12, "energy_relative_to_the_lowest_on_the_terrace_eV": {"r²SCAN+rVV10": 0.09, "PBEsol": 0.06, "RPBE": 0.06}, "neighbours_from_the_guest_ang": ["Rh 1.37 0.61 -1.15", "Rh -1.37 0.61 -1.15", "Rh 0.00 -1.63 -1.03"]}, {"site": 4, "place": "at the step, in an hcp hollow", "nearest_atoms": "1 Rh of the edge at 1.87 Å and 2 Rh of the terrace at 1.89 Å", "beyond_the_edge_ang": -1.53, "above_the_edge_ang": 0.95, "energy_relative_to_the_lowest_on_the_terrace_eV": {"r²SCAN+rVV10": 0.1, "PBEsol": 0.1, "RPBE": 0.1}}, {"site": 5, "place": "at the step", "nearest_atoms": "1 Rh of the edge at 1.94 Å, 1 Rh of the terrace at 1.94 Å and 2 Rh of the foot at 1.97 Å", "beyond_the_edge_ang": 1.57, "above_the_edge_ang": -0.99, "energy_relative_to_the_lowest_on_the_terrace_eV": {"r²SCAN+rVV10": 0.24, "PBEsol": 0.21, "RPBE": 0.29}}, {"site": 6, "place": "at the step", "nearest_atoms": "2 Rh of the edge at 1.79 Å", "beyond_the_edge_ang": 0.45, "above_the_edge_ang": 0.97, "energy_relative_to_the_lowest_on_the_terrace_eV": {"r²SCAN+rVV10": 0.21, "PBEsol": 0.2, "RPBE": 0.12}}, {"site": 7, "place": "at the step", "nearest_atoms": "2 Rh of the edge at 1.87 Å and 1 Rh of the foot at 2.00 Å", "beyond_the_edge_ang": 1.17, "above_the_edge_ang": -0.09, "energy_above_this_place's_lowest_in_the_relaxations_eV": {"PBEsol": 0.38}}, {"site": 8, "place": "at the step, in an fcc hollow", "nearest_atoms": "2 Rh of the terrace at 1.91 Å and 1 Rh of the foot at 1.95 Å", "beyond_the_edge_ang": 2.39, "above_the_edge_ang": -0.97, "energy_above_this_place's_lowest_in_the_relaxations_eV": {"PBEsol": 0.46}}, {"site": 9, "place": "at the step", "nearest_atoms": "1 Rh of the edge at 1.64 Å", "beyond_the_edge_ang": 0.87, "above_the_edge_ang": 1.45, "energy_above_this_place's_lowest_in_the_relaxations_eV": {"PBEsol": 1.6}}], "clean_slab_in_PBEsol": {"work_function_eV": 5.08, "atom_of_the_terrace": {"neighbours_within_3.2_ang": 9, "filled_d_states'_centre_relative_to_the_Fermi_level_eV": -2.54}, "atom_of_the_foot": {"neighbours_within_3.2_ang": 11, "filled_d_states'_centre_relative_to_the_Fermi_level_eV": -2.91}, "atom_of_the_edge": {"neighbours_within_3.2_ang": 7, "filled_d_states'_centre_relative_to_the_Fermi_level_eV": -2.35}}, "bulk_lattices_ang": {"r²SCAN+rVV10": {"a": 3.795}, "PBEsol": {"a": 3.774}, "RPBE": {"a": 3.848}}, "doubts": ["This metal is nearly magnetic, and spin wasn't tried, so r²SCAN+rVV10's values may not be of its lowest state.", "Some of these results are doubtful; see the notes after them."], "notes_on_the_results": {"doubts": ["The single points leave forces of up to 0.44 eV/Å in RPBE, so relaxing further in that method would change the energy more than usual."]}, "run_times": ["r²SCAN+rVV10 fit of a bulk lattice, in VASP (1 atoms): 94 s on 16 vCPUs (AMD EPYC).", "PBEsol fit of a bulk lattice, in VASP (1 atoms): 28 s on 16 vCPUs (Intel Xeon).", "RPBE fit of a bulk lattice, in VASP (1 atoms): 28 s on 16 vCPUs (AMD EPYC).", "PBEsol relaxation of a slab, in VASP (27 atoms): 753 s on 16 vCPUs (AMD EPYC).", "PBEsol relaxation of a slab, in VASP, 10 runs (82 atoms): 449 to 1,669 s each on 32 vCPUs (AMD EPYC, Intel Xeon).", "PBEsol relaxation of a slab, in VASP, which ended unfinished, 4 runs (82 atoms): 1,300 to 2,083 s each on 32 vCPUs (AMD EPYC, Intel Xeon).", "PBEsol single point of a slab, in VASP, 7 runs (81 to 82 atoms): 611 to 1,121 s each on 32 vCPUs (AMD EPYC, Intel Xeon).", "r²SCAN+rVV10 single point of a slab, in VASP, 5 runs (82 atoms): 1,436 to 1,959 s each on 32 vCPUs (AMD EPYC, Intel Xeon).", "RPBE single point of a slab, in VASP, 5 runs (82 atoms): 805 to 1,279 s each on 32 vCPUs (AMD EPYC, Intel Xeon)."]}